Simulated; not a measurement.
{"series": "Core-level shifts of the host's atoms around a guest on a site of O next to a vacancy of O in crystalline InGaZnO₄, with Ga and Zn ordered in rows", "what_changes": "the guest and the charge, and with them at times the shape or the kind of site", "about": "These values are gathered from the members' own records, and the series may have further members that aren't given here. A pair of members is compared in the methods that have both. The methods disagree on it if two put it in opposite orders, each by more than any stated margin, and it's otherwise too close to tell if one is within that margin. Signs are counted likewise. A percentage is null where the mean size is within the margin. Agreement between methods doesn't show that they're right.", "quantities": [{"quantity": "the Ga 2p shift of the defect's own Ga, or else of the one whose bonds it changes most, or if our count of bonds finds none, of the one within 5.5 Å that has the largest initial-state shift, against its own site in the perfect crystal (or, if it's on none, the mean of the sites), in eV", "methods_and_checks": ["Each is a ΔSCF shift in VASP, with a whole core hole, on r²SCAN's structure in a cell of 168 sites, and is positive for a higher binding energy. A small v is a vacancy. This method missed its lab check: r²SCAN's shifts of hosts' atoms were a mean 56% off those measured for the same bonds at surfaces, at interfaces and in films, mostly too large at charged defects and too small at neutral ones, and its shifts of guests were 89% off. That of Si–H in silicon had the wrong sign, and no metal's line was checked."], "members": [{"member": "N_O–v_O(+1)", "note": "The Ga is on or near a site of its own, 1.9 Å from the nearest part of the defect, and has 3 O at 1.89 Å and 1 N at 1.90 Å. The empty site of O is of kind 1 of 4, which has 2 Ga at 1.88 to 2.15 Å and 2 Zn at 1.97 Å in the perfect crystal. The site of O that holds N is of kind 1 of 4, which has 2 Ga at 1.88 to 2.15 Å and 2 Zn at 1.97 Å in the perfect crystal.", "r²SCAN": 0.38, "HSE06": 0.41, "PBEsol": 0.39}, {"member": "N_O–v_O(-1)", "note": "The Ga is on or near a site of its own, 1.9 Å from the nearest part of the defect, and has 1 N at 1.86 Å and 3 O at 1.86 to 1.89 Å. The empty site of O is of kind 1 of 4, which has 2 Ga at 1.88 to 2.15 Å and 2 Zn at 1.97 Å in the perfect crystal. The site of O that holds N is of kind 2 of 4, which has 2 Ga at 1.90 Å and 2 Zn at 1.99 to 2.34 Å in the perfect crystal.", "r²SCAN": -0.79, "HSE06": -0.85, "PBEsol": -0.68}], "agreement": {"margin": 0.1, "all methods": {"on_each_member's_sign": {"agree": 2, "disagree": 0}, "on_each_pair's_order": {"agree": 1, "disagree": 0}}, "HSE06 against r²SCAN": {"on_each_member's_sign": {"agree": 2, "disagree": 0}, "on_each_pair's_order": {"agree": 1, "disagree": 0}, "mean_difference": -0.015, "mean_absolute_difference_as_percent_of_the_mean_size": 7.7, "mean_absolute_difference_in_changes_between_members_as_percent_of_their_mean_size": 7.7}, "PBEsol against r²SCAN": {"on_each_member's_sign": {"agree": 2, "disagree": 0}, "on_each_pair's_order": {"agree": 1, "disagree": 0}, "mean_difference": 0.06, "mean_absolute_difference_as_percent_of_the_mean_size": 10.3, "mean_absolute_difference_in_changes_between_members_as_percent_of_their_mean_size": 8.5}}}, {"quantity": "the O 1s shift of any O that is bonded to H, or else of the defect's own O, or else of the one whose bonds it changes most, or if our count of bonds finds none, of the one within 5.5 Å that has the largest initial-state shift, against its own site in the perfect crystal (or, if it's on none, the mean of the sites), in eV", "methods_and_checks": ["Each is a ΔSCF shift in VASP, with a whole core hole, on r²SCAN's structure in a cell of 168 sites, and is positive for a higher binding energy. A small v is a vacancy. This method missed its lab check: r²SCAN's shifts of hosts' atoms were a mean 56% off those measured for the same bonds at surfaces, at interfaces and in films, mostly too large at charged defects and too small at neutral ones, and its shifts of guests were 89% off. That of Si–H in silicon had the wrong sign, and no metal's line was checked."], "members": [{"member": "N_O–v_O(+1)", "note": "The O is on or near a site of its own, 2.5 Å from the nearest part of the defect, and has 2 Ga at 1.91 to 1.98 Å and 2 Zn at 2.06 to 2.12 Å. It was chosen for its initial-state shift. The empty site of O is of kind 1 of 4, which has 2 Ga at 1.88 to 2.15 Å and 2 Zn at 1.97 Å in the perfect crystal. The site of O that holds N is of kind 1 of 4, which has 2 Ga at 1.88 to 2.15 Å and 2 Zn at 1.97 Å in the perfect crystal.", "r²SCAN": 0.72, "HSE06": 0.75, "PBEsol": 0.7}, {"member": "N_O–v_O(-1)", "note": "The O is on or near a site of its own, 2.8 Å from the nearest part of the defect, and has 2 Ga at 1.85 to 2.29 Å and 2 Zn at 1.93 to 2.03 Å. It was chosen for its initial-state shift. The empty site of O is of kind 1 of 4, which has 2 Ga at 1.88 to 2.15 Å and 2 Zn at 1.97 Å in the perfect crystal. The site of O that holds N is of kind 2 of 4, which has 2 Ga at 1.90 Å and 2 Zn at 1.99 to 2.34 Å in the perfect crystal.", "r²SCAN": -0.88, "HSE06": -0.91, "PBEsol": -0.82}], "agreement": {"margin": 0.1, "all methods": {"on_each_member's_sign": {"agree": 2, "disagree": 0}, "on_each_pair's_order": {"agree": 1, "disagree": 0}}, "HSE06 against r²SCAN": {"on_each_member's_sign": {"agree": 2, "disagree": 0}, "on_each_pair's_order": {"agree": 1, "disagree": 0}, "mean_difference": 0.0, "mean_absolute_difference_as_percent_of_the_mean_size": 3.8, "mean_absolute_difference_in_changes_between_members_as_percent_of_their_mean_size": 3.8}, "PBEsol against r²SCAN": {"on_each_member's_sign": {"agree": 2, "disagree": 0}, "on_each_pair's_order": {"agree": 1, "disagree": 0}, "mean_difference": 0.02, "mean_absolute_difference_as_percent_of_the_mean_size": 5.0, "mean_absolute_difference_in_changes_between_members_as_percent_of_their_mean_size": 5.0}}}]}